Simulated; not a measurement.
{"series": "Adsorption of the compounds MMe3 on Pt(111), with a quarter layer of O in fcc hollows (2×2)", "what_changes": "the central atom M", "about": "These values are gathered from the members' own records, and the series may have further members that aren't given here. A pair of members is compared in the methods that have both. The methods disagree on it if two put it in opposite orders, each by more than any stated margin, and it's otherwise too close to tell if one is within that margin. Signs are counted likewise. A percentage is null where the mean size is within the margin. Agreement between methods doesn't show that they're right.", "quantities": [{"quantity": "adsorption energy, in eV", "methods_and_checks": ["Plane-wave PAW DFT, with one adsorbate in a periodic slab's cell. A learned potential proposed the poses, r²SCAN+rVV10 relaxed the best, and the other functionals took its lowest structure, which they relaxed again on metals and left as it was elsewhere, so another form may be lower in them. Each value is for the lowest structure found in which the adsorbate stays whole, counted from the clean slab and the free adsorbate, and is negative for binding. A member that reacted in every start, or in effect in its lowest structure, is missing. Reactions weren't searched for and no barrier was calculated, so a member with no remark on a lower product may be only metastable too. Members can also differ in their cell, as each one's coverage shows, and unlike surfaces in their slab's thickness and in how fully they're ended."], "members": [{"member": "AlMe3", "note": "0.9 per nm²; Al partly bonded to the surface's Pt at 3.14 Å; counted from the monomer, though its vapour can be largely dimers; the search also met a lower product of a reaction, at -4.02 eV in r²SCAN+rVV10; its class is unchecked against measurements", "r²SCAN+rVV10": -0.96, "rev-vdW-DF2": -0.73, "vdW-DF2": -0.57}, {"member": "GaMe3", "note": "0.9 per nm²; Ga bonded to the surface's O at 2.12 Å; the search also met a lower product of a reaction, at -3.84 eV in r²SCAN+rVV10; its class is unchecked against measurements", "r²SCAN+rVV10": -1.05, "rev-vdW-DF2": -0.81, "vdW-DF2": -0.74}, {"member": "InMe3", "note": "0.9 per nm²; In bonded to the surface's Pt at 3.17 Å; the search also met a lower product of a reaction, at -4.26 eV in r²SCAN+rVV10; its class is unchecked against measurements", "r²SCAN+rVV10": -1.14, "rev-vdW-DF2": -0.85, "vdW-DF2": -0.69}], "agreement": {"margin": 0.05, "all methods": {"on_each_member's_sign": {"agree": 3, "disagree": 0}, "on_each_pair's_order": {"agree": 2, "disagree": 0, "too_close_to_tell": 1}}, "rev-vdW-DF2 against r²SCAN+rVV10": {"on_each_member's_sign": {"agree": 3, "disagree": 0}, "on_each_pair's_order": {"agree": 2, "disagree": 0, "too_close_to_tell": 1}, "mean_difference": 0.253, "mean_absolute_difference_as_percent_of_the_mean_size": 24.1, "mean_absolute_difference_in_changes_between_members_as_percent_of_their_mean_size": 33.3}, "vdW-DF2 against r²SCAN+rVV10": {"on_each_member's_sign": {"agree": 3, "disagree": 0}, "on_each_pair's_order": {"agree": 2, "disagree": 0, "too_close_to_tell": 1}, "mean_difference": 0.383, "mean_absolute_difference_as_percent_of_the_mean_size": 36.5, "mean_absolute_difference_in_changes_between_members_as_percent_of_their_mean_size": 77.8}}}]}